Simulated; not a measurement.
{"formula": "Ba2Bi2O7", "space_group": "Imma", "property": "Seebeck coefficient against doping and temperature", "of": {"carriers": "holes"}, "method": {"name": "Boltzmann equation at a constant relaxation time, on r²SCAN's bands with spin–orbit coupling", "program": "The DFT code and BoltzTraP2 26.3.1", "known_error": "In our tests on 18 doped crystals with gaps under 1 eV in r²SCAN, it missed 76 measured coefficients by 24 μV/K in the median, and nine in ten by under 100."}, "notes": ["BoltzTraP2 interpolated the bands from 134 k-points that symmetry leaves distinct, and misses further points near the edges by about 1 meV.", "Each mass is that of one parabolic band with as many holes and the same conductivity or Seebeck coefficient. Those are of the holes alone, and count the undoped crystal's own among them.", "The values without an axis are for grains of all orientations side by side.", "While one sign of carrier conducts, the coefficient depends on how the relaxation time changes with energy, and not on its length. The second set of values has scattering in proportion to the density of states, which in doped crystals missed measurements by more, nearly always falling short, and sometimes had the wrong sign.", "The highest power factor is sought among the dopings of 10¹⁷ to 10²¹ per cm³ that give the coefficient the carriers' own sign, and leave the Fermi level within 0.5 eV of the gap.", "Doping only moves the Fermi level in the static crystal's bands, which is crude at 10²¹ per cm³. Phonon drag and polarons are left out, and whether the crystal can be so doped or so heated isn't calculated."], "caution": "Some of these results are doubtful; see the notes after them.", "structure": {"cell": {"a": 8.011, "b": 11.038, "c": 8.175}, "sites": [["Ba", "4a", 0, 0, 0], ["Ba", "4c", 0.25, 0.25, 0.25], ["Bi", "4b", 0, 0, 0.5], ["Bi", "4d", 0.25, 0.25, 0.75], ["O", "4e", 0, 0.25, 0.8512], ["O", "8h", 0, 0.0915, 0.2851], ["O", "16j", 0.204, 0.1192, 0.5673]], "relaxed_in": "r²SCAN", "starting_structure": "a guess, made by putting other elements into another crystal's structure, and relaxing or resizing it with learned potentials"}, "values": {"net_doping_per_cm3": [1e+18, 1e+19, 1e+20, 1e+21], "seebeck_coefficient_microvolt_per_K": {"300 K": [686, 488, 290, 95], "600 K": [354, 536, 343, 145], "900 K": [-270, 82, 364, 177]}, "seebeck_coefficient_with_scattering_by_density_of_states_microvolt_per_K": {"300 K": [658, 460, 266, 86], "600 K": [-564, 317, 321, 124], "900 K": [-351, -411, 81, 146]}, "seebeck_coefficient_by_axis_microvolt_per_K": {"a": {"300 K": [671, 473, 276, 87], "600 K": [-134, 506, 332, 135], "900 K": [-380, -273, 329, 180]}, "b": {"300 K": [673, 475, 277, 76], "600 K": [192, 518, 328, 132], "900 K": [-328, -70, 347, 170]}, "c": {"300 K": [692, 494, 296, 102], "600 K": [523, 544, 348, 149], "900 K": [-148, 267, 373, 178]}}, "conductivity_over_relaxation_time_1e18_per_ohm_m_s": {"300 K": [0.013, 0.13, 1.3, 11], "600 K": [0.015, 0.1, 1.0, 9.1], "900 K": [0.23, 0.16, 0.8, 7.0]}, "conductivity_over_relaxation_time_by_axis_1e18_per_ohm_m_s": {"a": {"300 K": [0.003, 0.03, 0.3, 2.4], "600 K": [0.0058, 0.022, 0.22, 1.8], "900 K": [0.19, 0.083, 0.17, 1.4]}, "b": {"300 K": [0.0094, 0.094, 0.92, 7.4], "600 K": [0.011, 0.067, 0.66, 5.5], "900 K": [0.23, 0.13, 0.49, 4.1]}, "c": {"300 K": [0.026, 0.26, 2.6, 25], "600 K": [0.028, 0.22, 2.2, 20], "900 K": [0.28, 0.27, 1.7, 16]}}, "undoped_seebeck_coefficient_microvolt_per_K": {"600 K": -396, "900 K": -291}, "undoped_seebeck_coefficient_with_scattering_by_density_of_states_microvolt_per_K": {"600 K": -513, "900 K": -340}, "undoped_seebeck_coefficient_by_axis_microvolt_per_K": {"a": {"600 K": -528, "900 K": -376}, "b": {"600 K": -461, "900 K": -337}, "c": {"600 K": -253, "900 K": -190}}, "undoped_conductivity_over_relaxation_time_1e18_per_ohm_m_s": {"600 K": 0.02, "900 K": 0.26}, "undoped_conductivity_over_relaxation_time_by_axis_1e18_per_ohm_m_s": {"a": {"600 K": 0.016, "900 K": 0.22}, "b": {"600 K": 0.02, "900 K": 0.27}, "c": {"600 K": 0.024, "900 K": 0.3}}, "undoped_carriers_of_each_sign_per_cm3": {"600 K": 2.3e+17, "900 K": 3.3e+18}, "fermi_level_below_the_valence_band_top_eV": {"300 K": [-0.15, -0.09, -0.02, 0.06], "600 K": [-0.34, -0.22, -0.1, 0.04], "900 K": [-0.46, -0.38, -0.2, -0.01]}, "conductivity_mass_in_electron_masses": {"300 K": [2.2, 2.2, 2.2, 2.5], "600 K": [2.7, 2.7, 2.7, 3.1], "900 K": [3.5, 3.5, 3.6, 4.0]}, "seebeck_mass_in_electron_masses": {"300 K": [4.5, 4.4, 4.4, 3.4], "600 K": [3.4, 3.4, 3.3, 2.9], "900 K": [2.9, 2.9, 2.9, 2.6]}, "highest_power_factor_over_relaxation_time_1e10_W_per_m_K2_s": {"300 K": 15, "600 K": 21, "900 K": 22}, "doping_at_that_power_factor_per_cm3": {"300 K": 4e+20, "600 K": 6e+20, "900 K": 8e+20}, "seebeck_coefficient_at_that_power_factor_microvolt_per_K": {"300 K": 178, "600 K": 188, "900 K": 193}, "gap_of_these_bands_eV": 0.63}, "ground_state": {"method": "r²SCAN", "program": "dft", "energy_above_hull_meV_per_atom": 0, "magnetic_order": "none"}, "notes_on_the_results": {"notes": ["The undoped crystal's own electrons and holes change the coefficient by 10 μV/K or more up to 10¹⁸ per cm³ at 600 K and up to 10²⁰ at 900 K, and the second set's often at heavier doping and lower temperature too. Those values, of which some even have their sign reversed, hang on the gap, and on giving electrons and holes the same relaxation time. r²SCAN usually makes a gap too narrow. HSE06 gives these bands a gap of 1.47 eV.", "The bands have a gap of 0.63 eV, against a gap of 0.60 eV without spin–orbit coupling.", "Within 0.3 eV of their top, the valence bands have maxima at the zone-boundary point k = (0.5, 0, 0.5) (2 valleys), at the zone-boundary point k = (0.5, 0.5, 0.5) (2 valleys, 0.14 eV lower), at the zone-boundary point k = (0, 1, 0) (one valley, 0.27 eV lower) and at the zone-boundary point k = (0.5, 0, 0.5) (2 valleys, 0.30 eV lower). Here k is in the reciprocal axes of the conventional cell. Valleys with a barrier of under 15 meV between them count as one.", "The undoped values hang on the gap, and the coefficient above all on the assumption that electrons and holes have the same relaxation time. At 300 K the gap is too wide for the sums to give them.", "The remaining notes are on the crystal's structure and ground state.", "At its size, the gap in r²SCAN is typically 20 to 40% too narrow, by our tests, and can be under half the real one."]}, "run_times": {"this_property": ["r²SCAN+SOC single point with band energies, 3 runs (22 atoms, 4×4×4 k-mesh): from 42 s (bands at 27 k-points) to 1.7 min (bands at 116 k-points) on 16 vCPUs (Intel Xeon), summing to 3.3 min.", "BoltzTraP2, band interpolation and Boltzmann transport (22 atoms, 20 bands, 134 irreducible k-points): 4 s on 4 vCPUs (AMD EPYC).", "BoltzTraP2, band interpolation and search for valleys (22 atoms, 20 bands, 134 irreducible k-points): 2 s on 4 vCPUs (AMD EPYC).", "Together these used 53 vCPU-minutes."]}}